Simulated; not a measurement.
{"material": "Fd-3m ZnFe₂O₄(110) on Fm-3m HfO₂(110)", "family": "junctions of semiconductors and insulators", "design": {"substrate": "HfO2 Fm-3m", "film": "ZnFe2O4", "fit": 1}, "method": "One abrupt interface between two stoichiometric slabs in vacuum, at 0 K, with the film strained to the substrate. Indices are on the axes of each space group's standard setting. Each crystal was relaxed beforehand in r²SCAN+rVV10 in VASP. The learned potential PET-MAD ranked its faces and endings, and with D3 chose the arrangement, and but for magnetic metals and some other magnets set the film's thinning and inner displacements and each slab's far face, which DFT holds as they are. r²SCAN+rVV10 in our DFT code (PAW, 480 eV, dipole correction) relaxed up to 6 Å on each side of the interface, and the same atoms of each slab alone, for up to three pairs of endings. The values are those of the pair with the highest work of separation less the cost of its two cuts, which is the potential's less what the bare slabs gain in DFT. Band edges are those of the unstrained bulk crystals in HSE06, plus any spin–orbit shift from r²SCAN in VASP, lined up by the atoms' potentials in each slab's middle, and followed to the interface along any field there.", "check_against_measurements": {"summary": "The valence offsets were compared with published measurements on 103 pairs, whatever face was measured, and the conduction offsets on 40, many of them derived from measured gaps. They were 0.91 and 0.93 eV off (root mean square). Half of the valence offsets were within 0.38 eV, but 19 missed by over 1 eV, and the worst by 3.9 eV. Sorted afterwards, those with a face that is said to be made neutral by a partly filled plane, or with a warning of a field, did no better than predicting no change, and those with a gap of over 6 eV were about 1.2 eV off. The work and the dipole are unchecked. About a fifth of the library was added after this comparison: most of its magnets, ordered alloys and semimetals, every crystal of over 24 atoms, and those with Pr, Nd or a noble gas.", "properties": {"valence offset": {"bar": "missed, with a mean error in a change of 0.92 eV, against a bar of 0.35 and 1.76 for predicting no change", "least_change_taken_as_resolved": "0.95 eV"}, "conduction offset": {"bar": "missed, with a mean error in a change of 0.70 eV, against a bar of 0.35 and 1.42 for predicting no change", "least_change_taken_as_resolved": "0.95 eV"}}}, "known_limit": "Our DFT code often warns that a k-mesh, which is shifted off Γ, lacks the crystal's symmetry. For 107 bulk crystals with that warning, the HSE06 gaps were within 0.1 eV of VASP's. Its effect on the slabs is untested.", "warnings": ["HSE06 can miss a magnet's gap by over 1 eV. It makes those of iron(III)'s and chromium(III)'s oxides too wide, and those of manganese(II)'s compounds too narrow.", "Nothing tests how far the two crystals would react in time, or whether this interface could be grown. Other faces, endings or oxygen contents can give very different values."], "caution": "Some of these results are doubtful; see the notes after them.", "substrate": {"formula": "HfO2", "space_group": "Fm-3m", "lattice_lengths_A": [5.038, 5.038, 5.038], "face": "(110)", "cells_in_the_ending": 1, "outer_planes_before_relaxing": "HfO₂, HfO₂ at 1.8 Å", "on_the_relaxed_bare_face": "each element's outermost atom lies at a depth of 0.0 Å for O and 0.3 Å for Hf", "hse06_gap_eV": 5.43, "r2scan_rvv10_gap_without_spin_orbit_coupling_eV": 4.29, "spin_orbit_coupling_included": true, "bare_ionisation_energy_eV": 6.61, "bare_electron_affinity_eV": 1.18}, "film": {"formula": "ZnFe2O4", "space_group": "Fd-3m", "lattice_lengths_A": [8.375, 8.375, 8.446], "face": "(110)", "cells_in_the_ending": 1, "outer_planes_before_relaxing": "FeO₂, Zn₂Fe₂O₄ at 1.6 Å, Fe₂O₄ at 3.1 Å (the cut goes through a plane of Fe₂O₄, and leaves it partly filled, with FeO₂)", "on_the_relaxed_bare_face": "each element's outermost atom lies at a depth of 0.0 Å for O, 0.2 Å for Fe and 1.3 Å for Zn", "space_group_note": "The group is that without the spins. The cell was relaxed in a magnetic order of lower symmetry.", "note": "The lattice lengths are the unstrained crystal's, and the bare levels the strained film's.", "hse06_gap_eV": 2.89, "r2scan_rvv10_gap_without_spin_orbit_coupling_eV": 0.92, "spin_orbit_coupling_included": false, "bare_ionisation_energy_eV": 6.92, "bare_electron_affinity_eV": 4.03}, "fit": "1 cell of ZnFe₂O₄(110) on 3 of HfO₂(110), with [1-10] along [1-1-2], in 53.8 Å² and 211 atoms; the film is strained by +4.2% and +3.3% in the plane and −2.3% along its normal", "values": {"valence_offset_eV": 0.14, "conduction_offset_eV": -2.41, "work_of_separation_J_per_m2": 1.84, "shortest_distance_across_A": 1.89, "interface_dipole_eV": 0.44, "alignment": "between types I and II, as the two valence edges are nearly level"}, "standard_errors": {}, "definitions": {"valence_offset_eV": "The film's valence edge less the substrate's.", "conduction_offset_eV": "The film's conduction edge less the substrate's.", "work_of_separation_J_per_m2": "The energy to part the interface into two relaxed slabs, with the film still strained.", "shortest_distance_across_A": "The shortest distance between an atom of the substrate and one of the film.", "interface_dipole_eV": "How far joining raises the film's levels against the substrate's, from where a common vacuum level puts them."}, "search": ["the learned potential PET-MAD, with D3's dispersion, relaxed 32 placings, and has a work of separation of 2.00 J/m² for this one", "HfO₂ ends, before relaxing and in one cell of its face, in HfO₂, HfO₂ at 1.8 Å", "ZnFe₂O₄ ends, before relaxing and in one cell of its face, in FeO₂, Zn₂Fe₂O₄ at 1.6 Å, Fe₂O₄ at 3.1 Å (the cut goes through a plane of Fe₂O₄, and leaves it partly filled, with FeO₂)", "the potential has no spin, and was given Ga in place of Fe"], "other_endings": [], "bonding": "shortest distance across 1.89 Å (Fe–O, the film's atom first); contacts within 1.17 times their covalent radii and 0.7 Å of both atoms' shortest: Fe–O 3.7 per nm² at 1.89 Å, O–Hf 3.7 per nm² at 2.06 Å", "magnetism": ["bulk ZnFe₂O₄ is antiferromagnetic, with 4.1 µB on Fe, which came lowest from 2 collinear starts in VASP's r²SCAN before it was relaxed, by 27 meV for each magnetic atom; longer and non-collinear orders weren't tried, and the real crystal's may differ", "in our DFT code's spheres, which differ from VASP's, its magnetic atoms nearest the interface have 3.8 µB on Fe, against 3.4 µB on Fe at the bare face; inside the slab they have 3.9 µB on Fe", "ZnFe₂O₄'s cells are counted as magnetic ones, and its slab's moments needn't cancel", "ZnFe₂O₄'s edges leave out spin–orbit coupling", "with spins started as in the bulk, the joined cell has 0.0 µB, and its parts 0.0"], "moments_of_the_structures_atoms_bohr_magnetons": [-0.0, 0.0, 0.0, -0.0, 0.0, 0.0, -0.0, -0.0, 0.0, -0.0, 0.0, 0.0, -0.0, 0.0, 0.0, 0.0, 0.0, 0.0, 0.0, 0.0, 0.0, 0.0, 0.0, 0.0, -0.0, 0.0, 0.0, 0.0, -0.0, 0.0, 0.0, 0.01, 0.0, -0.0, 0.0, 0.0, -0.0, 0.0, 0.0, -0.0, 0.0, 0.0, -0.0, 0.0, 0.0, -0.0, 0.0, 0.0, -0.0, 0.0, 0.0, 0.0, 0.0, 0.0, 0.0, 0.0, 0.0, 0.0, 0.0, 0.0, -0.0, 0.0, 0.0, -0.01, -0.0, -0.0, -0.0, 0.0, 0.0, -0.0, 0.0, 0.0, -0.0, 0.0, 0.0, -0.0, 0.0, 0.0, -0.0, 0.0, 0.0, -0.0, 0.0, 0.0, 0.0, 0.0, 0.0, 0.0, 0.0, 0.0, 0.0, 0.0, 0.0, 0.0, -0.0, 0.0, 0.01, 0.13, 0.16, 0.31, 3.45, -0.2, 0.01, 0.01, -3.69, -3.69, 0.17, -0.02, -0.02, 0.17, -0.22, -0.15, 3.78, 3.82, -0.1, -0.07, -0.0, 0.0, -3.87, -3.86, 0.04, 0.16, 0.16, 0.04, -0.1, -0.12, 3.87, 3.87, -0.1, -0.11, 0.0, 0.0, -3.88, -3.92, 0.1, 0.09, 0.1, 0.11, -0.1, -0.1, 3.9, 3.9, -0.1, -0.1, 0.0, 0.0, -3.89, -3.92, 0.1, 0.1, 0.11, 0.11, -0.1, -0.1, 3.9, 3.9, -0.1, -0.1, 0.0, 0.0, -3.89, -3.92, 0.1, 0.1, 0.11, 0.11, -0.1, -0.1, 3.9, 3.9, -0.1, -0.1, 0.0, 0.0, -3.89, -3.92, 0.1, 0.09, 0.1, 0.11, -0.11, -0.1, 3.89, 3.9, -0.12, -0.11, -0.0, -0.0, -3.9, -3.89, 0.05, 0.12, 0.13, 0.05, -0.06, -0.11, 3.87, 3.7, -0.17, -0.24, 0.01, 0.0, -3.7, -3.73, 0.13, -0.0, -0.01, 0.13, -0.21, 3.76, 0.15], "structure": {"cell_A": [[3.562, 5.038, 0.0], [-7.125, 5.038, 0.0], [0.0, 0.0, 56.0]], "symbols": "Hf O O Hf O O Hf O O Hf O O Hf O O Hf O O Hf O O Hf O O Hf O O Hf O O Hf O O Hf O O Hf O O Hf O O Hf O O Hf O O Hf O O Hf O O Hf O O Hf O O Hf O O Hf O O Hf O O Hf O O Hf O O Hf O O Hf O O Hf O O Hf O O Hf O O Hf O O Hf O O Hf O O O Fe O Zn Zn Fe Fe O O O O O O Fe Fe O O Zn Zn Fe Fe O O O O O O Fe Fe O O Zn Zn Fe Fe O O O O O O Fe Fe O O Zn Zn Fe Fe O O O O O O Fe Fe O O Zn Zn Fe Fe O O O O O O Fe Fe O O Zn Zn Fe Fe O O O O O O Fe Fe O O Zn Zn Fe Fe O O O O O O Fe Fe O O Zn Zn Fe Fe O O O O O Fe O", "substrate_atoms": 99, "positions_from_the_learned_potential_A": [[0.0, 5.03, 7.0], [-1.78, 6.25, 6.74], [-5.34, 3.82, 6.74], [-1.78, 7.55, 8.4], [-3.56, 3.76, 8.57], [-3.56, 6.3, 8.57], [-3.56, 5.04, 10.42], [-1.78, 6.3, 10.35], [-5.34, 3.78, 10.35], [-1.78, 7.56, 12.13], [-3.56, 8.82, 12.13], [-0.0, 6.3, 12.13], [-3.56, 5.04, 13.91], [-1.78, 6.3, 13.91], [-1.78, 8.82, 13.91], [-1.78, 7.56, 15.7], [-3.56, 8.82, 15.7], [-3.56, 6.3, 15.7], [-3.56, 5.04, 17.48], [-1.78, 6.3, 17.48], [-1.78, 8.82, 17.48], [-1.78, 7.56, 19.26], [-3.56, 8.82, 19.26], [-3.56, 6.3, 19.26], [-3.56, 5.13, 21.0], [-1.82, 6.49, 21.03], [-5.27, 3.96, 21.13], [-1.82, 7.46, 23.0], [-3.6, 8.64, 22.75], [-3.58, 6.15, 22.83], [-3.68, 4.96, 24.66], [-1.8, 6.0, 24.58], [-1.96, 8.75, 24.66], [-3.56, 5.03, 7.0], [-5.34, 6.25, 6.74], [1.78, 3.82, 6.74], [-5.34, 7.55, 8.4], [-3.56, 8.8, 8.57], [0.0, 1.26, 8.57], [3.56, 5.04, 10.42], [-5.34, 6.3, 10.35], [1.78, 3.78, 10.35], [1.78, 2.52, 12.13], [0.0, 3.78, 12.13], [-3.56, 6.3, 12.13], [-0.0, 0.0, 13.91], [-5.34, 6.3, 13.91], [1.78, 3.78, 13.91], [1.78, 2.52, 15.7], [-0.0, 3.78, 15.7], [-0.0, 1.26, 15.7], [0.0, 0.0, 17.48], [-5.34, 6.3, 17.48], [1.78, 3.78, 17.48], [1.78, 2.52, 19.26], [0.0, 3.78, 19.26], [-0.0, 1.26, 19.26], [-7.12, 5.04, 21.05], [-5.41, 6.51, 21.1], [1.79, 4.02, 20.9], [-5.29, 7.46, 23.03], [0.06, 3.63, 22.68], [-0.08, 1.11, 23.01], [-3.51, 9.98, 24.61], [-5.25, 6.24, 24.68], [1.82, 3.88, 24.65], [-3.56, 10.07, 7.0], [1.78, 6.25, 6.74], [-1.78, 3.82, 6.74], [-1.78, 2.52, 8.4], [0.0, 3.76, 8.57], [0.0, 6.3, 8.57], [-0.0, 5.04, 10.42], [-1.78, 1.26, 10.35], [-1.78, 3.78, 10.35], [-1.78, 2.52, 12.13], [-3.56, 3.78, 12.13], [-0.0, 1.26, 12.13], [0.0, 5.04, 13.91], [-1.78, 1.26, 13.91], [-1.78, 3.78, 13.91], [-1.78, 2.52, 15.7], [-3.56, 3.78, 15.7], [0.0, 6.3, 15.7], [-0.0, 5.04, 17.48], [-1.78, 1.26, 17.48], [-1.78, 3.78, 17.48], [-1.78, 2.52, 19.26], [-3.56, 3.78, 19.26], [0.0, 6.3, 19.26], [0.0, 5.04, 20.97], [-1.69, 1.46, 21.08], [-1.84, 3.95, 21.11], [-1.76, 2.48, 22.92], [-3.49, 3.6, 23.18], [-0.0, 6.19, 22.69], [0.02, 4.93, 24.31], [1.33, 6.39, 24.78], [-1.16, 3.45, 24.87], [1.95, 3.08, 49.26], [-3.77, 7.12, 48.9], [-2.2, 6.02, 48.95], [-6.1, 4.99, 47.34], [0.77, 3.91, 47.95], [-1.03, 6.88, 47.59], [-2.63, 4.63, 47.6], [-4.38, 5.76, 47.63], [-1.2, 3.41, 47.7], [0.59, 5.94, 47.69], [-2.69, 8.14, 47.62], [-2.05, 5.9, 46.26], [-3.64, 3.25, 46.61], [-1.85, 1.99, 46.58], [-3.72, 7.08, 46.21], [1.76, 3.2, 46.18], [-0.24, 0.84, 46.23], [-0.9, 5.08, 44.82], [-4.6, 3.92, 44.9], [0.71, 2.07, 44.88], [2.48, 4.56, 44.88], [0.97, 5.83, 44.89], [-3.01, 8.34, 44.86], [-4.66, 5.98, 44.86], [-1.0, 3.06, 44.91], [-0.26, 0.86, 43.56], [1.76, 3.18, 43.56], [-3.7, 7.06, 43.48], [-1.92, 2.02, 43.48], [-3.58, 3.18, 43.4], [-2.04, 5.9, 43.4], [-6.35, 5.13, 42.03], [0.72, 3.95, 42.03], [-1.03, 7.06, 42.03], [-2.82, 4.54, 42.03], [-4.43, 5.78, 42.03], [-1.2, 3.31, 42.03], [0.67, 6.04, 42.03], [-2.74, 8.08, 42.03], [-2.04, 5.9, 40.67], [-3.58, 3.18, 40.67], [-1.92, 2.02, 40.59], [-3.7, 7.06, 40.59], [1.76, 3.18, 40.51], [-0.26, 0.87, 40.51], [-1.01, 5.13, 39.14], [-4.62, 3.95, 39.14], [0.75, 2.02, 39.14], [2.53, 4.54, 39.14], [0.92, 5.78, 39.14], [-2.98, 8.35, 39.14], [-4.67, 6.04, 39.14], [-0.96, 3.04, 39.14], [-0.26, 0.86, 37.77], [1.76, 3.18, 37.77], [-3.7, 7.06, 37.69], [-1.92, 2.02, 37.69], [-3.58, 3.18, 37.61], [-2.04, 5.9, 37.61], [-6.35, 5.13, 36.25], [0.72, 3.95, 36.24], [-1.03, 7.06, 36.25], [-2.82, 4.54, 36.25], [-4.43, 5.78, 36.24], [-1.2, 3.31, 36.25], [0.67, 6.04, 36.24], [-2.74, 8.08, 36.24], [-2.04, 5.9, 34.88], [-3.58, 3.18, 34.88], [-1.92, 2.02, 34.8], [-3.7, 7.06, 34.8], [1.76, 3.18, 34.72], [-0.26, 0.87, 34.72], [-1.01, 5.13, 33.35], [-4.62, 3.95, 33.35], [0.75, 2.02, 33.35], [2.53, 4.54, 33.35], [0.92, 5.78, 33.35], [-2.98, 8.35, 33.35], [-4.67, 6.04, 33.35], [-0.96, 3.04, 33.35], [-0.26, 0.86, 31.98], [1.76, 3.18, 31.98], [-3.7, 7.06, 31.9], [-1.92, 2.02, 31.91], [-3.58, 3.18, 31.82], [-2.04, 5.9, 31.83], [-6.26, 5.1, 30.57], [0.7, 3.95, 30.53], [-1.04, 7.09, 30.53], [-2.84, 4.55, 30.53], [-4.36, 5.83, 30.49], [-1.25, 3.29, 30.49], [0.68, 6.0, 30.48], [-2.78, 8.09, 30.48], [-1.96, 5.83, 29.16], [-3.63, 3.23, 29.23], [-1.99, 2.08, 29.08], [-3.54, 6.98, 28.88], [1.49, 3.44, 28.72], [-0.3, 0.9, 29.13], [-0.64, 4.97, 28.02], [-4.73, 4.04, 27.72], [0.73, 1.89, 27.8], [2.67, 4.63, 27.85], [0.93, 6.02, 27.58], [-3.02, 8.42, 27.79], [-4.75, 6.05, 27.79], [-0.93, 3.07, 27.66], [-0.14, 0.7, 26.5], [-2.08, 2.49, 26.23], [-3.36, 3.86, 26.35]], "relaxed_positions_A": [[0.0, 5.03, 7.0], [-1.78, 6.25, 6.74], [-5.34, 3.82, 6.74], [-1.78, 7.55, 8.4], [-3.56, 3.76, 8.57], [-3.56, 6.3, 8.57], [-3.56, 5.04, 10.42], [-1.78, 6.3, 10.35], [-5.34, 3.78, 10.35], [-1.78, 7.56, 12.13], [-3.56, 8.82, 12.13], [0.0, 6.3, 12.13], [-3.56, 5.04, 13.91], [-1.78, 6.3, 13.91], [-1.78, 8.82, 13.91], [-1.78, 7.56, 15.7], [-3.56, 8.82, 15.7], [-3.56, 6.3, 15.7], [-3.56, 5.04, 17.48], [-1.78, 6.3, 17.48], [-1.78, 8.82, 17.48], [-1.78, 7.56, 19.26], [-3.56, 8.82, 19.26], [-3.56, 6.3, 19.26], [-3.57, 5.13, 21.0], [-1.83, 6.48, 21.03], [-5.27, 3.95, 21.14], [-1.82, 7.46, 23.0], [-3.6, 8.65, 22.75], [-3.57, 6.16, 22.84], [-3.69, 4.98, 24.65], [-1.79, 6.0, 24.6], [-1.96, 8.76, 24.65], [-3.56, 5.03, 7.0], [-5.34, 6.25, 6.74], [1.78, 3.82, 6.74], [-5.34, 7.55, 8.4], [-3.56, 8.8, 8.57], [0.0, 1.26, 8.57], [3.56, 5.04, 10.42], [-5.34, 6.3, 10.35], [1.78, 3.78, 10.35], [1.78, 2.52, 12.13], [0.0, 3.78, 12.13], [-3.56, 6.3, 12.13], [0.0, 0.0, 13.91], [-5.34, 6.3, 13.91], [1.78, 3.78, 13.91], [1.78, 2.52, 15.7], [0.0, 3.78, 15.7], [0.0, 1.26, 15.7], [0.0, 0.0, 17.48], [-5.34, 6.3, 17.48], [1.78, 3.78, 17.48], [1.78, 2.52, 19.26], [0.0, 3.78, 19.26], [0.0, 1.26, 19.26], [-7.12, 5.04, 21.04], [-5.39, 6.5, 21.1], [1.79, 4.01, 20.91], [-5.3, 7.47, 23.03], [0.06, 3.65, 22.68], [-0.06, 1.13, 22.98], [-3.53, 9.98, 24.58], [-5.26, 6.25, 24.69], [1.82, 3.87, 24.66], [-3.56, 10.07, 7.0], [1.78, 6.25, 6.74], [-1.78, 3.82, 6.74], [-1.78, 2.52, 8.4], [0.0, 3.76, 8.57], [0.0, 6.3, 8.57], [-0.0, 5.04, 10.42], [-1.78, 1.26, 10.35], [-1.78, 3.78, 10.35], [-1.78, 2.52, 12.13], [-3.56, 3.78, 12.13], [0.0, 1.26, 12.13], [0.0, 5.04, 13.91], [-1.78, 1.26, 13.91], [-1.78, 3.78, 13.91], [-1.78, 2.52, 15.7], [-3.56, 3.78, 15.7], [0.0, 6.3, 15.7], [0.0, 5.04, 17.48], [-1.78, 1.26, 17.48], [-1.78, 3.78, 17.48], [-1.78, 2.52, 19.26], [-3.56, 3.78, 19.26], [0.0, 6.3, 19.26], [0.0, 5.04, 20.97], [-1.7, 1.45, 21.08], [-1.85, 3.94, 21.11], [-1.76, 2.49, 22.89], [-3.48, 3.61, 23.17], [-0.02, 6.21, 22.69], [0.03, 4.95, 24.31], [1.38, 6.38, 24.72], [-1.14, 3.46, 24.87], [1.95, 3.07, 49.32], [-3.78, 7.12, 48.96], [-2.21, 6.02, 49.01], [-6.11, 4.99, 47.4], [0.77, 3.91, 48.01], [-1.04, 6.88, 47.65], [-2.64, 4.63, 47.65], [-4.38, 5.76, 47.68], [-1.21, 3.41, 47.76], [0.58, 5.94, 47.75], [-2.69, 8.14, 47.68], [-2.06, 5.9, 46.32], [-3.65, 3.25, 46.67], [-1.86, 1.99, 46.63], [-3.73, 7.08, 46.27], [1.75, 3.2, 46.23], [-0.25, 0.84, 46.29], [-0.91, 5.08, 44.88], [-4.61, 3.92, 44.95], [0.7, 2.07, 44.93], [2.47, 4.56, 44.94], [0.96, 5.83, 44.95], [-3.01, 8.33, 44.91], [-4.66, 5.98, 44.92], [-1.01, 3.06, 44.96], [-0.27, 0.86, 43.62], [1.75, 3.18, 43.62], [-3.71, 7.06, 43.54], [-1.93, 2.02, 43.54], [-3.59, 3.18, 43.46], [-2.05, 5.9, 43.46], [-6.36, 5.13, 42.09], [0.72, 3.95, 42.09], [-1.04, 7.06, 42.09], [-2.82, 4.54, 42.09], [-4.43, 5.78, 42.09], [-1.21, 3.31, 42.09], [0.67, 6.04, 42.09], [-2.75, 8.08, 42.09], [-2.05, 5.9, 40.72], [-3.59, 3.18, 40.72], [-1.93, 2.02, 40.64], [-3.71, 7.06, 40.64], [1.75, 3.18, 40.56], [-0.27, 0.87, 40.56], [-1.01, 5.13, 39.2], [-4.63, 3.95, 39.2], [0.74, 2.02, 39.2], [2.52, 4.54, 39.2], [0.91, 5.78, 39.2], [-2.99, 8.34, 39.2], [-4.68, 6.04, 39.2], [-0.96, 3.04, 39.2], [-0.27, 0.86, 37.83], [1.75, 3.18, 37.83], [-3.71, 7.06, 37.75], [-1.93, 2.02, 37.75], [-3.59, 3.18, 37.67], [-2.05, 5.9, 37.67], [-6.36, 5.13, 36.3], [0.72, 3.95, 36.3], [-1.04, 7.06, 36.3], [-2.82, 4.54, 36.3], [-4.43, 5.78, 36.3], [-1.21, 3.31, 36.3], [0.67, 6.04, 36.3], [-2.75, 8.08, 36.3], [-2.05, 5.9, 34.94], [-3.59, 3.18, 34.94], [-1.93, 2.02, 34.86], [-3.71, 7.06, 34.86], [1.75, 3.18, 34.78], [-0.27, 0.87, 34.78], [-1.01, 5.13, 33.41], [-4.63, 3.95, 33.41], [0.74, 2.02, 33.41], [2.52, 4.54, 33.41], [0.91, 5.78, 33.41], [-2.99, 8.34, 33.41], [-4.68, 6.04, 33.41], [-0.96, 3.04, 33.41], [-0.27, 0.86, 32.04], [1.75, 3.18, 32.04], [-3.71, 7.06, 31.96], [-1.93, 2.02, 31.96], [-3.59, 3.18, 31.88], [-2.05, 5.9, 31.88], [-6.28, 5.11, 30.61], [0.71, 3.92, 30.55], [-1.06, 7.09, 30.56], [-2.85, 4.56, 30.55], [-4.4, 5.82, 30.54], [-1.23, 3.29, 30.54], [0.69, 5.96, 30.51], [-2.78, 8.13, 30.53], [-1.97, 5.84, 29.17], [-3.63, 3.22, 29.23], [-1.98, 2.05, 29.09], [-3.58, 7.0, 28.89], [1.56, 3.37, 28.83], [-0.26, 0.86, 29.14], [-0.66, 4.97, 28.05], [-4.72, 4.0, 27.72], [0.75, 1.87, 27.77], [2.66, 4.61, 27.83], [0.92, 5.95, 27.58], [-3.0, 8.41, 27.79], [-4.74, 6.01, 27.8], [-0.91, 3.09, 27.71], [-0.17, 0.7, 26.48], [-2.06, 2.5, 26.22], [-3.37, 3.88, 26.35]], "largest_force_eV_per_A": 0.037}, "notes_on_the_results": {"warnings": ["Alone, the slab of ZnFe₂O₄ has states deep in its gap, as a face that isn't fully reconstructed does. Its bare levels, the dipole and the work may therefore be far from a real surface's, and so may the line-up where the crystals hardly bond."]}, "run_times": ["structure search with the learned potential PET-MAD and D3 (211 atoms): 751 s on 16 vCPUs (AMD EPYC).", "r²SCAN+rVV10 potentials and edges of a bulk crystal in our DFT code, 2 runs (3 to 14 atoms): 7 to 14 s each on 16 vCPUs (AMD EPYC, Intel Xeon).", "HSE06 band edges of a bulk crystal in our DFT code, 2 runs (3 to 14 atoms): 8 to 39 s each on 16 vCPUs (Intel Xeon).", "r²SCAN+rVV10 relaxation of a slab in our DFT code (211 atoms): 843 s on 60 vCPUs (AMD EPYC).", "r²SCAN+rVV10 single point of a slab in our DFT code (211 atoms): 464 s on 60 vCPUs (AMD EPYC).", "r²SCAN+rVV10 relaxation of a slab in our DFT code, 2 runs (99 to 112 atoms): 89 to 709 s each on 16 vCPUs (AMD EPYC, Intel Xeon).", "r²SCAN+rVV10 single point of a slab in our DFT code, 2 runs (99 to 112 atoms): 94 to 358 s each on 16 vCPUs (AMD EPYC)."]}